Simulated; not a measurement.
{"series": "Local modes of v_B–H_i(0) across hosts", "what_changes": "the host", "about": "These values are gathered from the members' own records, and the series may have further members that aren't given here. A pair of members is compared in the methods that have both. The methods disagree on it if two put it in opposite orders, each by more than any stated margin, and it's otherwise too close to tell if one is within that margin. Signs are counted likewise. A percentage is null where the mean size is within the margin. Agreement between methods doesn't show that they're right.", "quantities": [{"quantity": "the harmonic wavenumber of the highest local vibrational mode of the defect's light atoms and their neighbours, in cm⁻¹", "methods_and_checks": ["Plane-wave PAW DFT in VASP, by finite displacements, in cells of 64 to 224 sites. Each method relaxes the defect itself, on one fixed lattice. A mode counts as local only outside the host's phonon bands, so a defect with none may still vibrate faster than one whose mode lies in a gap between them. Another method's value is for the mode that is highest in r²SCAN, though it may not be that method's own highest. It's r²SCAN's value times their ratio, which may be from a smaller cell or fewer k-points. A small v is a vacancy. For modes of H, r²SCAN passed a check against 43 measured lines, mostly stretches, in Si, Ge, III–V and II–VI compounds and oxides. Taking the anharmonic fundamental where one is given, it was 3.3% off on average and 12% at worst, and its changes between defects in one host were 15% off, with the right sign in all 61 that were over 3%. Ten of those stretches have only a harmonic value, which was 5% too high on average. With the same anharmonic shifts, HSE06 was about 4% off (mostly too high), PBEsol 6% (mostly too low) and RPBE 3%."], "members": [{"member": "bulk hexagonal BN", "note": "In r²SCAN it lies 116% above the host's phonon bands. The light atom with the largest share is H (93%), which is nearest to N at 1.02 Å.", "r²SCAN": 3323.0, "HSE06": 3405.0, "PBEsol": 3114.0, "RPBE": 3279.0}, {"member": "cubic BN", "note": "In r²SCAN it lies 151% above the host's phonon bands. The light atom with the largest share is H (94%), which is nearest to N at 1.02 Å.", "r²SCAN": 3297.0, "HSE06": 3337.0, "PBEsol": 3099.0, "RPBE": 3220.0}, {"member": "zinc-blende BAs", "note": "In r²SCAN it lies 192% above the host's phonon bands. The light atom with the largest share is H (99%), which is nearest to As at 1.50 Å.", "r²SCAN": 2134.0, "HSE06": 2157.0, "PBEsol": 1961.0, "RPBE": 2044.0}], "agreement": {"margin": 10.0, "all methods": {"on_each_member's_sign": {"agree": 3, "disagree": 0}, "on_each_pair's_order": {"agree": 3, "disagree": 0}}, "HSE06 against r²SCAN": {"on_each_member's_sign": {"agree": 3, "disagree": 0}, "on_each_pair's_order": {"agree": 3, "disagree": 0}, "mean_difference": 48.3, "mean_absolute_difference_as_percent_of_the_mean_size": 1.7, "mean_absolute_difference_in_changes_between_members_as_percent_of_their_mean_size": 5.0}, "PBEsol against r²SCAN": {"on_each_member's_sign": {"agree": 3, "disagree": 0}, "on_each_pair's_order": {"agree": 3, "disagree": 0}, "mean_difference": -193.0, "mean_absolute_difference_as_percent_of_the_mean_size": 6.6, "mean_absolute_difference_in_changes_between_members_as_percent_of_their_mean_size": 3.0}, "RPBE against r²SCAN": {"on_each_member's_sign": {"agree": 3, "disagree": 0}, "on_each_pair's_order": {"agree": 3, "disagree": 0}, "mean_difference": -70.3, "mean_absolute_difference_as_percent_of_the_mean_size": 2.4, "mean_absolute_difference_in_changes_between_members_as_percent_of_their_mean_size": 3.9}}}]}